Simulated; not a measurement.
{"formula": "Sr2PdF6", "space_group": "Cmce", "property": "phonon spectrum", "method": {"name": "harmonic phonons by finite displacements in r²SCAN", "program": "The DFT code for the forces and phonopy 4.13 for the interpolation, with our own scripts for the force constants and sums", "known_error": "In our tests of r²SCAN on insulators without moments, the highest optical frequency at Γ, without any longitudinal shift, was typically 1.3% from the measured one (91 crystals) and the entropy at 298 K 1.2% (62), with nine in ten within about 6 and 4%, but one soft polar mode was 30% too low."}, "notes": ["The force constants are from frozen waves at 6 distinct wavevectors, on a superlattice that is at least 11 Å across.", "The LO–TO splitting is from Born charges and ε∞ found by perturbation theory with r²SCAN.", "The optical frequencies at Γ are without the shift of the longitudinal modes.", "The sums over the modes are given whether or not the crystal survives to each temperature, and leave out anharmonicity and thermal expansion.", "An instability between the calculated wavevectors could be missed, as could a weak one to a uniform strain.", "The Debye temperature is that of a Debye spectrum with the same mean frequency, and can lie far from the usual one, which rests on the sound waves.", "The dispersion's lines are in the reciprocal axes of the conventional cell, and run from Γ up to the wave that doubles the primitive cell. A point with * is interpolated, which is least sure for the lowest branches, and can make a real mode imaginary. At ζ = 0 the longitudinal modes have their shift for that direction.", "Wavevectors q are in the reciprocal axes of the conventional cell.", "The remaining notes are on the crystal's structure and ground state.", "In our tests on compounds of Rh, Ir, Pd, Pt or Au with oxygen or a halogen, the gap in r²SCAN was typically 30 to 50% narrower than HSE06's, which may itself be too wide."], "structure": {"cell": {"a": 16.567, "b": 5.811, "c": 5.806}, "sites": [["Sr", "8d", 0.3362, 0, 0], ["Pd", "4a", 0, 0, 0], ["F", "8e", 0.25, 0.2417, 0.25], ["F", "16g", 0.0861, 0.1673, 0.8322]], "relaxed_in": "r²SCAN", "starting_structure": "a guess, made by putting other elements into another crystal's structure, and relaxing or resizing it with learned potentials"}, "values": {"has_imaginary_modes": false, "highest_frequency_cm-1": 569, "optical_frequencies_at_gamma_cm-1": [79, 85, 86, 88, 108, 110, 110, 112, 116, 118, 118, 147, 149, 151, 170, 178, 180, 183, 188, 192, 197, 210, 219, 220, 225, 225, 228, 228, 228, 233, 237, 243, 245, 247, 269, 280, 280, 280, 290, 298, 300, 335, 336, 433, 434, 495, 498, 498, 508, 512, 530], "highest_longitudinal_frequency_at_gamma_cm-1": 569, "frequencies_at_zone_boundary_cm-1": {"q = (1, 0, 0)": [46, 47, 52, 52, 86, 91, 95, 96, 102, 102, 105, 113, 115, 135, 136, 146, 150, 176, 182, 183, 187, 191, 197, 210, 211, 214, 216, 217, 224, 226, 228, 232, 232, 243, 243, 247, 248, 262, 280, 280, 281, 290, 300, 332, 338, 377, 433, 434, 496, 498, 498, 507, 512, 569], "q = (0, 0, 1/2)": [62, 62, 69, 69, 92, 92, 100, 100, 105, 105, 123, 123, 129, 129, 147, 147, 152, 152, 157, 157, 200, 200, 209, 209, 216, 216, 216, 216, 220, 220, 234, 234, 241, 241, 251, 251, 267, 267, 280, 280, 283, 283, 312, 312, 336, 336, 439, 439, 501, 501, 506, 506, 520, 520], "q = (1/2, 1/2, 0)": [65, 65, 73, 73, 87, 87, 96, 96, 105, 105, 113, 113, 135, 135, 153, 153, 155, 155, 156, 156, 195, 195, 204, 204, 218, 218, 219, 219, 224, 224, 240, 240, 244, 244, 249, 249, 264, 264, 276, 276, 287, 287, 316, 316, 326, 326, 440, 440, 500, 500, 509, 509, 519, 519], "q = (1, 0, 1/2)": [69, 69, 80, 80, 83, 83, 88, 88, 103, 103, 110, 110, 145, 145, 147, 147, 157, 157, 160, 160, 199, 199, 202, 202, 220, 220, 221, 221, 232, 232, 234, 234, 236, 236, 242, 242, 264, 264, 280, 280, 290, 290, 318, 318, 320, 320, 441, 441, 499, 499, 512, 512, 517, 517], "q = (1/2, 1/2, 1/2)": [74, 74, 74, 74, 81, 81, 87, 87, 93, 93, 103, 103, 123, 123, 133, 133, 182, 182, 182, 182, 214, 214, 218, 218, 221, 221, 221, 221, 235, 235, 242, 242, 242, 242, 263, 263, 266, 266, 267, 267, 279, 279, 301, 301, 310, 310, 447, 447, 499, 499, 507, 507, 511, 511]}, "dispersion_cm-1": {"(ζ, 0, 0)": {"ζ = 0": [0, 0, 0, 79, 85, 86, 88, 108, 110, 110, 112, 116, 118, 118, 147, 149, 170, 170, 180, 183, 185, 188, 192, 197, 210, 219, 220, 225, 225, 228, 228, 230, 233, 237, 243, 245, 247, 269, 280, 280, 280, 290, 298, 335, 336, 377, 433, 434, 495, 498, 498, 508, 512, 569], "ζ = 1/2*": [24, 25, 52, 71, 72, 87, 89, 101, 102, 106, 113, 116, 128, 129, 141, 148, 149, 176, 183, 183, 187, 189, 198, 200, 212, 217, 218, 220, 224, 227, 227, 231, 233, 243, 244, 245, 247, 266, 280, 280, 281, 290, 299, 332, 338, 377, 434, 434, 496, 498, 498, 507, 512, 568], "ζ = 1": [46, 47, 52, 52, 86, 91, 95, 96, 102, 102, 105, 113, 115, 135, 136, 146, 150, 176, 182, 183, 187, 191, 197, 210, 211, 214, 216, 217, 224, 226, 228, 232, 232, 243, 243, 247, 248, 262, 280, 280, 281, 290, 300, 332, 338, 377, 433, 434, 496, 498, 498, 507, 512, 569]}, "(0, ζ, 0)": {"ζ = 0": [0, 0, 0, 79, 85, 86, 95, 108, 110, 110, 112, 116, 118, 118, 147, 149, 151, 170, 178, 180, 184, 188, 192, 197, 210, 219, 225, 225, 226, 228, 228, 233, 237, 243, 245, 247, 253, 269, 280, 280, 290, 298, 299, 335, 336, 336, 433, 434, 495, 498, 508, 512, 530, 530], "ζ = 1/2*": [62, 68, 72, 80, 81, 89, 98, 98, 102, 105, 107, 126, 129, 139, 147, 150, 151, 156, 160, 162, 193, 195, 202, 207, 216, 217, 218, 221, 223, 231, 234, 240, 243, 248, 248, 250, 260, 266, 277, 277, 281, 293, 314, 316, 323, 331, 440, 440, 499, 501, 506, 512, 518, 519], "ζ = 1": [46, 47, 52, 52, 86, 91, 95, 96, 102, 102, 105, 113, 115, 135, 136, 146, 150, 176, 182, 183, 187, 191, 197, 210, 211, 214, 216, 217, 224, 226, 228, 232, 232, 243, 243, 247, 248, 262, 280, 280, 281, 290, 300, 332, 338, 377, 433, 434, 496, 498, 498, 507, 512, 569]}, "(0, 0, ζ)": {"ζ = 0": [0, 0, 0, 79, 86, 88, 90, 108, 110, 110, 112, 117, 118, 118, 147, 150, 151, 170, 178, 180, 183, 188, 192, 210, 210, 220, 225, 225, 228, 228, 228, 232, 233, 237, 243, 245, 247, 272, 280, 280, 290, 298, 299, 335, 336, 340, 433, 434, 495, 498, 508, 512, 530, 531], "ζ = 1/4*": [34, 37, 61, 79, 89, 89, 91, 104, 107, 111, 112, 114, 120, 129, 139, 153, 154, 166, 170, 176, 188, 197, 199, 207, 209, 215, 218, 222, 222, 222, 233, 234, 239, 246, 246, 247, 252, 274, 278, 281, 289, 290, 300, 328, 335, 339, 436, 437, 497, 498, 507, 512, 522, 528], "ζ = 1/2": [62, 62, 69, 69, 92, 92, 100, 100, 105, 105, 123, 123, 129, 129, 147, 147, 152, 152, 157, 157, 200, 200, 209, 209, 216, 216, 216, 216, 220, 220, 234, 234, 241, 241, 251, 251, 267, 267, 280, 280, 283, 283, 312, 312, 336, 336, 439, 439, 501, 501, 506, 506, 520, 520]}}, "density_of_states": {"bin_width_cm-1": 40, "percent_of_modes": [1, 7, 15, 9, 8, 21, 14, 7, 4, 0, 2, 2, 10, 1, 0]}, "mean_frequency_cm-1": 236, "mean_frequency_by_element_cm-1": {"Sr": 145, "Pd": 189, "F": 274}, "debye_temperature_of_the_mean_frequency_K": 452, "widest_gap_cm-1": 56, "branch_groups": [{"branches": 46, "range_cm-1": [0, 377], "kinetic_energy_percent": {"F": 63, "Sr": 26, "Pd": 11}}, {"branches": 2, "range_cm-1": [433, 447], "kinetic_energy_percent": {"F": 99}}, {"branches": 6, "range_cm-1": [495, 569], "kinetic_energy_percent": {"F": 83, "Pd": 16}}], "zero_point_energy_meV_per_atom": 43.8, "vibrational_free_energy_meV_per_atom": {"50 K": 43, "100 K": 41, "200 K": 27, "298 K": 3, "600 K": -111, "1000 K": -320}, "vibrational_entropy_J_per_K_mol_atoms": {"50 K": 2.3, "100 K": 8.1, "200 K": 19.1, "298 K": 27.4, "600 K": 43.6, "1000 K": 56.1}, "isochoric_heat_capacity_J_per_K_mol_atoms": {"50 K": 4.9, "100 K": 12.1, "200 K": 19.3, "298 K": 22.0, "600 K": 24.1, "1000 K": 24.6}, "isochoric_specific_heat_at_298_K_J_per_g_K": 0.5, "mean_on_site_force_constant_N_per_m": {"Sr": 127, "Pd": 373, "F": 101}, "rms_displacement_along_one_axis_at_298_K_Å": {"Sr": 0.089, "Pd": 0.086, "F": 0.117}, "rms_displacement_along_one_axis_at_0_K_Å": {"Sr": 0.04, "Pd": 0.037, "F": 0.065}, "rms_displacement_by_axis_at_298_K_Å": {"Sr": {"a": 0.091, "b": 0.087, "c": 0.087}, "Pd": {"a": 0.077, "b": 0.091, "c": 0.091}, "F": {"a": 0.117, "b": 0.118, "c": 0.118}}}, "ground_state": {"method": "r²SCAN", "program": "dft", "energy_above_hull_meV_per_atom": 1, "magnetic_order": "none"}, "notes_on_the_results": {"notes": ["The zone's boundary is listed only where a wave doubles the cell. The softest mode there has 70% of its kinetic energy on Sr and 30% on F, and moves the atoms mostly along c."]}, "run_times": {"this_property": ["r²SCAN single point (18 atoms, 96 k-points): 22 s on 4 vCPUs (AMD EPYC).", "r²SCAN single point, 71 runs: from 10 s (18 atoms, 96 k-points) to 40 s (36 atoms, 48 k-points) on 16 vCPUs, summing to 28 min.", "r²SCAN DFPT permittivity and Born charges with their ground state (18 atoms, 75 k-points, further k-points of its own for the field's response): 16 s on 16 vCPUs (AMD EPYC).", "phonopy, phonon spectrum and thermal properties from given force constants (18 atoms): 6 s on 4 vCPUs (AMD EPYC).", "phonopy, phonon density of states from given force constants (18 atoms): 4 s on 4 vCPUs (AMD EPYC).", "phonopy, phonon dispersion from given force constants (18 atoms): 2 s on 4 vCPUs (AMD EPYC).", "Together these used 7.7 vCPU-hours."]}}